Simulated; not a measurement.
{"material": "Pmc2₁ ScAlN₂(110) [wurtzite (10-10)] on P4₂/mnm PbO₂(100)", "family": "junctions of semiconductors and insulators", "design": {"substrate": "PbO2", "film": "ScAlN2", "fit": 1}, "method": "Our DFT code. r²SCAN+rVV10 with PAW at 480 eV and a dipole correction, on two stoichiometric slabs that meet at one interface, in vacuum. A metal's slab is about 12 Å thick, and another's about 18 to 22 Å, or less in the densest crystals. The learned potential PET-MAD, with D3, thins the strained film, relaxes each slab's far face, and searches the placings of a few stored endings. It moves a magnetic metal, and some other magnets, only as a whole, and those thin as a usual metal does. For up to three pairs of endings, DFT then relaxes up to 6 Å on each side of the interface, with the rest of the film rigid, and the same atoms of each slab alone. The values are those of the pair with the highest work of separation less the cost of its two cuts, which is the potential's less what the bare slabs gain in DFT. Band edges are the unstrained bulk crystals' in HSE06, plus spin–orbit shifts from r²SCAN in VASP where an element is as heavy as Cu (in a magnet, only with Se, Br, Te or I). They are lined up by the atoms' potentials in each slab's middle, and followed to the interface along any field there. Where a metal's carriers enter r²SCAN's own bands, they are read just behind the relaxed atoms. The crystals were relaxed once beforehand in VASP's r²SCAN+rVV10, and PET-MAD ranked their faces.", "check_against_measurements": {"summary": "The valence offsets were compared with published measurements on 103 pairs, whatever face was measured, and the conduction offsets on 40, many of them derived from measured gaps. They were 0.91 and 0.93 eV off (root mean square). Half of the valence offsets were within 0.38 eV, but 19 missed by over 1 eV, and the worst by 3.9 eV. Sorted afterwards, those with a face that is said to be made neutral by a partly filled plane, or with a warning of a field, did no better than predicting no change, and those with a gap of over 6 eV were about 1.2 eV off. The work and the dipole are unchecked. About a fifth of the library was added after this comparison: most of its magnets, ordered alloys and semimetals, every crystal of over 24 atoms, and those with Pr, Nd or a noble gas.", "properties": {"valence offset": {"bar": "missed, with a mean error in a change of 0.92 eV, against a bar of 0.35 and 1.76 for predicting no change", "least_change_taken_as_resolved": "0.95 eV"}, "conduction offset": {"bar": "missed, with a mean error in a change of 0.70 eV, against a bar of 0.35 and 1.42 for predicting no change", "least_change_taken_as_resolved": "0.95 eV"}}}, "no_result": "PbO₂ has no gap in HSE06 with spin–orbit coupling.", "run_times": ["structure search with the learned potential PET-MAD and D3 (110 atoms): 271 s on 16 vCPUs (AMD EPYC).", "r²SCAN+rVV10 potentials and edges of a bulk crystal in our DFT code, 2 runs (6 to 8 atoms): 4 to 19 s each on 16 vCPUs (AMD EPYC, Intel Xeon).", "HSE06 band edges of a bulk crystal in our DFT code, 2 runs (6 to 8 atoms): 5 to 9 s each on 16 vCPUs (AMD EPYC)."]}